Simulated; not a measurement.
{"reaction": "Rh(EtCp)(chd) + CH3 → Rh(cyclo[CH2CHCHCHCHCH])(EtCp) + CH4", "what": "Abstraction in the gas: CH3 takes H from C.", "abbreviations": {"EtCp": "ethylcyclopentadienyl, C7H9", "chd": "1,3-cyclohexadiene, C6H8"}, "about": "One reaction of two uncharged molecules in the gas. The first is a precursor for atomic layer or chemical vapour deposition, a fragment of one or the product of its earlier exchanges, and the other a co-reactant, etchant, by-product or radical that it may meet. Such reactions run where doses overlap, and are only analogues of those on a surface. The reaction was listed by rule, so the same pair may react faster in another way, and its molecules may never have been made. Each is taken as a monomer, though some, such as BH3 and many of Al's, dimerise. Formulas show which atoms are joined, and no multiple bonds.", "method": {"program": "PySCF 2.15.1, in Gaussian basis sets with density fitting. Elements beyond Kr have scalar-relativistic core potentials, and lighter ones no relativity.", "search": "The learned potential OrbMol-v2 searched each molecule's shapes, conformers and spins. It sought the path from random guesses with the bonds half made, and by drawing the free molecules together, and followed each saddle down on both sides. Isomers of one complex are taken to interconvert freely.", "structures": "The lowest few forms of each molecule and the lowest path's saddles were relaxed in ωB97X-D3(BJ), in def2-TZVP with def2-SVP on C and H. So were that path's intermediates, and the reactants' complex and the deepest one where the potential binds them by over 34 kJ/mol, in one whole spin. That functional also gave the harmonic vibrations (by finite differences), the dipoles, the Mayer bond orders and the Hirshfeld charges, whose free atoms are spherical, spin-restricted Hartree–Fock ones.", "energies": "Single points on those structures in def2-TZVPD, with no counterpoise correction. ωB97M-V is the main method, and each molecule has the spin that is lowest in it. Open shells are unrestricted, and so is a singlet saddle, pair's complex or molecule with a partly filled d shell, where ωB97X-D3(BJ) finds that lower. Those states were tested for stability only in that functional, from which the others start. The d⁰ molecules of Cr, Ru and Os were tested too, unless a doubt says otherwise, but are taken as open shells only where all four functionals prefer that by 8 kJ/mol or more, since exact exchange favours it. Other singlet molecules are restricted and untested. r²SCAN has no exact exchange, and usually puts barriers too low. Spin–orbit coupling is left out, but for the levels of free O, OH and halogen atoms, which are from separate first-order PBE0 runs in our DFT code.", "thermal_terms": "Ideal gases at 1 bar, of rigid rotors with unscaled harmonic vibrations, each in one conformer. The entropy of modes under about 100 cm⁻¹ is damped by Grimme's formula. All the methods share these terms.", "rates": "Transition-state theory from the free reactants over each saddle, with Eckart's tunnelling. That is in series with their meeting, as hard spheres 5 Å across, and with the products' parting, by detailed balance with such a meeting (or for a single product, with its falling apart at kT/h). They're forward rates, in the limit of high pressure, with any complex in a steady state. An error of 10 kJ/mol changes one eightfold at 300 °C. The shared entropies' error can be tenfold too, and isn't in the spread."}, "known_errors": ["Against measurements on small molecules, ωB97M-V missed three of our five marks. Its reaction enthalpies are off by 7 kJ/mol on average (8%) in 27 cases with no transition metal, which passed, and by 20 (24%) in 14 with one, which missed. Its 16 rates of abstraction are off threefold on average, which passed. Its 12 other rates are off twentyfold, and their changes between like cases by 106%, which missed. The worst are its only two of transition metals: Ti(NMe2)4 with NH3 is ten million times too slow, for no known reason, and Fe(CO)4 with H2, which changes spin, 20,000 times too fast. Its 20 activation energies are off by 7 kJ/mol (42%), which missed. In that order CCSD(T), which lacks that Ti case, is off by 6%, 16%, elevenfold, eightfold and 21%. Four more cases have no calculated rate. Nearly all the rates are of silanes and germanes, and none is of Mo, W, Ru, Rh or Ir, nor of an exchange between centres, a silylation, an addition to an oxo or a transfer of O.", "In 47 random cases with a rate, most of them small, a separate search from other random starts gave one over ten times higher in 1 (2%), by 300,000 times, and over ten times lower in 2.", "DFT refines only the potential's lowest saddle for a stage, unless that fails. "], "molecules": {"Rh(EtCp)(chd)": {"spin": "singlet", "reacting_bonds": ["C–H 1.11 Å, order 0.94"], "charges_e": ["Rh +0.33", "C -0.08"], "dipole_D": 0.2, "symmetry_number": 1}, "CH3": {"spin": "doublet", "dipole_D": 0.0, "symmetry_number": 6}, "Rh(cyclo[CH2CHCHCHCHCH])(EtCp)": {"spin": "doublet", "charges_e": ["Rh +0.30"], "dipole_D": 0.47, "symmetry_number": 1}, "CH4": {"spin": "singlet", "reacting_bonds": ["C–H 1.10 Å, order 1.00"], "dipole_D": 0.0, "symmetry_number": 12}}, "reaction_enthalpy_at_298_K_kJ_mol": {"ωB97M-V": -101.7, "PW6B95-D3(BJ)": -107.4, "PBE0-D3(BJ)": -92.1, "r²SCAN-D4": -87.8, "range": "19.6 kJ/mol, 20% of their mean size", "signs": "agree"}, "of_which_zero_point_kJ_mol": 4.4, "reaction_entropy_at_298_K_J_mol_K": 2.7, "ωB97M-V_reaction_free_energy_at_1_bar_kJ_mol": {"100 °C": -102.5, "200 °C": -102.5, "300 °C": -102.3, "400 °C": -102.0}, "paths": [{"whole_spin": "doublet", "tries": 224, "path": "The lowest found. A lower one may exist.", "stages": [{"saddle_between": "the reactants' complex and the products' complex, by descents on the potential, whose saddle is like this one", "imaginary_mode_cm-1": "1434i", "enthalpy_over_the_free_reactants_at_298_K_kJ_mol": {"ωB97M-V": 31.2, "PW6B95-D3(BJ)": 18.9, "PBE0-D3(BJ)": 14.2, "r²SCAN-D4": 11.4, "range": "19.8 kJ/mol, 105% of their mean size", "signs": "agree"}, "of_which_zero_point_kJ_mol": -3.5, "entropy_at_298_K_J_mol_K": -135.2, "parting": ["C–H 1.26 Å, order 0.59"], "forming": ["C–H 1.46 Å, order 0.45"], "charge_on_the_first_reactants_atoms_e": 0.04, "spin_on_them": 0.43, "structure_Å": "Rh 0.00 0.00 0.00; C -2.20 -2.54 1.77; H -2.56 -3.57 1.90; H -2.83 -1.89 2.39; H -2.35 -2.25 0.72; C -0.72 -2.42 2.15; H -0.13 -3.14 1.56; H -0.59 -2.71 3.20; C -0.15 -1.05 1.94; C 1.24 -0.75 1.67; H 2.03 -1.49 1.55; C 1.41 0.67 1.66; H 2.35 1.20 1.49; C 0.13 1.26 1.84; H -0.09 2.32 1.87; C -0.82 0.20 2.04; H -1.89 0.34 2.23; C 0.66 -0.21 -1.97; H 1.72 -0.13 -2.22; C -0.18 0.94 -1.86; H 0.22 1.95 -2.01; C -1.49 0.68 -1.35; H -2.08 1.55 -1.05; C -2.30 -0.51 -1.84; H -2.83 -0.26 -2.77; H -3.08 -0.74 -1.09; C -1.38 -1.71 -2.03; H -1.78 -2.66 -1.63; H -1.32 -1.93 -3.27; C 0.01 -1.43 -1.57; H 0.66 -2.31 -1.45; C -1.24 -2.02 -4.73; H -0.48 -2.79 -4.90; H -0.93 -1.01 -5.02; H -2.25 -2.30 -5.05"}], "lowest_complexes_found": [{"what": "the reactants' complex", "enthalpy_over_the_free_reactants_at_298_K_kJ_mol": {"ωB97M-V": -2.2, "PW6B95-D3(BJ)": -2.6, "PBE0-D3(BJ)": -2.7, "r²SCAN-D4": -2.2, "range": "0.5 kJ/mol, of values near zero", "signs": "agree"}, "entropy_at_298_K_J_mol_K": -92.7, "parting": ["C–H 1.11 Å, order 0.93"], "forming": ["C–H 2.94 Å, order 0.00"], "charge_on_the_first_reactants_atoms_e": 0.0, "spin_on_them": 0.02}]}], "rates": {"°C": [100, 200, 300, 400], "log10_rate_constant_cm3_per_molecule_and_s": {"ωB97M-V": [-17.3, -16.6, -16.0, -15.6], "PW6B95-D3(BJ)": [-15.7, -15.2, -14.9, -14.6], "PBE0-D3(BJ)": [-15.1, -14.7, -14.5, -14.3], "r²SCAN-D4": [-14.7, -14.4, -14.2, -14.0], "range": [2.6, 2.2, 1.8, 1.6]}, "ωB97M-V_log10_chance_per_collision": [-8.1, -7.4, -6.9, -6.5], "ωB97M-V_limited_at_300_°C_by": "a saddle", "ωB97M-V_tunnelling_factor_at_the_highest_saddle": [4.1, 2.3, 1.8, 1.5]}, "run_times": ["search over shapes, conformers and spins, with the learned potential OrbMol-v2, 2 runs (30 to 31 atoms): 227 to 333 s each on 16 vCPUs (AMD EPYC).", "ωB97X-D3(BJ) relaxations and vibrations, and single points in four functionals, in PySCF, 2 runs (30 to 31 atoms): 4,658 to 6,337 s each on 16 vCPUs (AMD EPYC).", "search over shapes, conformers and spins, with the learned potential OrbMol-v2, 2 runs (4 to 5 atoms): 9 to 13 s each on 4 vCPUs (AMD EPYC, Intel Xeon).", "ωB97X-D3(BJ) relaxations and vibrations, and single points in four functionals, in PySCF, 2 runs (4 to 5 atoms): 15 to 17 s each on 4 vCPUs (AMD EPYC).", "search for a reaction's path, with the learned potential OrbMol-v2, 2 runs (35 atoms): 1,204 to 2,177 s each on 16 vCPUs (AMD EPYC, Intel Xeon).", "ωB97X-D3(BJ) saddle search and vibrations, and single points in four functionals, in PySCF (35 atoms): 8,991 s on 16 vCPUs (AMD EPYC).", "ωB97X-D3(BJ) relaxation of a complex, its vibrations, and single points in four functionals, in PySCF (35 atoms): 13,503 s on 16 vCPUs (AMD EPYC)."]}